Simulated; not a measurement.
{"material": "P4/mmm BaNb₄O₆(001) on Pnnm In₄Se₃(010)", "family": "metals on semiconductors and insulators", "design": {"substrate": "In4Se3", "film": "BaNb4O6", "fit": 1}, "method": "One abrupt interface between two stoichiometric slabs in vacuum, at 0 K, with the film strained to the substrate. Indices are on the axes of each space group's standard setting. Each crystal was relaxed beforehand in r²SCAN+rVV10 in VASP. The learned potential PET-MAD ranked its faces and endings, and with D3 chose the arrangement, and but for magnetic metals and some other magnets set the film's thinning and inner displacements and each slab's far face, which DFT holds as they are. r²SCAN+rVV10 in our DFT code (PAW, 480 eV, dipole correction) relaxed up to 6 Å on each side of the interface, and the same atoms of each slab alone, for up to three pairs of endings. The values are those of the pair with the highest work of separation less the cost of its two cuts, which is the potential's less what the bare slabs gain in DFT. Band edges are those of the unstrained bulk crystals in HSE06, plus any spin–orbit shift from r²SCAN in VASP, lined up by the atoms' potentials in each slab's middle, and followed to the interface along any field there.", "check_against_measurements": {"summary": "The barriers were compared with published measurements on 249 pairs, whatever face was measured and with a pair's two barriers related by its measured gap, and were 0.45 eV off for electrons and 0.53 for holes (root mean square), with the largest misses on wide gaps. Their differences between two substrates under one metal beat predicting none, though for electrons only narrowly without the gaps of over 5 eV, but those between two metals on one substrate didn't: they were 0.44 eV off against 0.38, though 70% of those measured at 0.2 eV or more had the right sign. The works were compared with those of 62 pairs, mostly from liquid drops on ceramics or glass and then raised by 28% (the median by which the solid metals' calculated surface energies exceed their liquids' measured surface tensions), and were 0.76 J/m² too high on average, most of all on nitrides, SiC and diamond, and their differences were worse than predicting none (1.04 against 0.54 J/m²). The dipole is unchecked. Where two metals' barriers were calculated to differ by 0.65 eV or more, the measured difference was typically a third of that, so a ranking of metals is the calculation's, and may not hold in real contacts. The 25 electron barriers that were calculated at 0.6 eV or less, with 1.5 eV or more for holes, were 0.5 eV too low on average. About a fifth of the library was added after this comparison: most of its magnets, ordered alloys and semimetals, every crystal of over 24 atoms, and those with Pr, Nd or a noble gas. Eleven electron barriers with those metals, seven of them Cr's, were then 0.77 eV off, or 0.43 without Cr on BN, which was 2.2 eV too low. Three more were stopped unfinished.", "properties": {"electron barrier": {"bar": "missed, with an error in a change of substrate of 0.63 eV, against a bar of 0.40 and 1.31 for predicting no change", "least_change_taken_as_resolved": "0.65 eV"}, "hole barrier": {"bar": "missed, with an error in a change of substrate of 0.80 eV, against a bar of 0.40 and 1.71 for predicting no change", "least_change_taken_as_resolved": "0.8 eV"}}, "failed": {"a barrier's change between two metals on one substrate": "an error of 0.44 eV, against a bar of 0.40 and 0.38 for predicting no change", "work of separation": "an error in a change of 1.04 J/m², against a bar of 0.45 and 0.54 for predicting no change"}}, "known_limit": "Against measurements of liquid metals on crystals with a gap, this method's works of separation did worse than predicting no change. They are those of ideal, clean faces, and can be many times the measured ones, above all on diamond, SiC and nitrides.", "warnings": ["Only those faces of In₄Se₃ that have small cells were tried, so it may have one of lower energy.", "Nothing tests how far the two crystals would react in time, or whether this interface could be grown. Other faces, endings or oxygen contents can give very different values."], "caution": "Some of these results are doubtful; see the notes after them.", "substrate": {"formula": "In4Se3", "space_group": "Pnnm", "lattice_lengths_A": [12.372, 15.444, 4.085], "face": "(010)", "cells_in_the_ending": 1, "outer_planes_before_relaxing": "InSe, In at 1.7 Å, Se at 2.6 Å", "on_the_relaxed_bare_face": "each element's outermost atom lies at a depth of 0.0 Å for Se and 0.4 Å for In", "hse06_gap_eV": 0.62, "r2scan_rvv10_gap_without_spin_orbit_coupling_eV": 0.45, "spin_orbit_coupling_included": true, "bare_ionisation_energy_eV": 4.86, "bare_electron_affinity_eV": 4.23}, "film": {"formula": "BaNb4O6", "space_group": "P4/mmm", "lattice_lengths_A": [4.181, 4.181, 8.195], "face": "(001)", "cells_in_the_ending": 1, "outer_planes_before_relaxing": "BaO, NbO₂ at 2.0 Å", "on_the_relaxed_bare_face": "each element's outermost atom lies at a depth of 0.0 Å for O, 0.1 Å for Ba and 2.1 Å for Nb", "note": "The lattice lengths are the unstrained crystal's, and the bare levels the strained film's.", "bare_work_function_eV": 1.0}, "fit": "3 cells of BaNb₄O₆(001) on 1 of In₄Se₃(010), with [100] along [001], in 50.5 Å² and 108 atoms; the film is strained by −1.4% and −2.3% in the plane and +1.4% along its normal", "values": {"electron_barrier_eV": 0.12, "hole_barrier_eV": 0.5, "work_of_separation_J_per_m2": 0.55, "shortest_distance_across_A": 2.39, "interface_dipole_eV": -3.35}, "standard_errors": {"work_of_separation_J_per_m2": 0.02, "electron_barrier_eV": 0.27, "hole_barrier_eV": 0.27, "interface_dipole_eV": 1.17, "shortest_distance_across_A": 0.18}, "definitions": {"electron_barrier_eV": "The substrate's conduction edge less the Fermi level.", "hole_barrier_eV": "The Fermi level less the substrate's valence edge.", "work_of_separation_J_per_m2": "The energy to part the interface into two relaxed slabs, with the film still strained.", "shortest_distance_across_A": "The shortest distance between an atom of the substrate and one of the film.", "interface_dipole_eV": "How far joining raises the film's levels against the substrate's, from where a common vacuum level puts them.", "standard_errors": "Rough allowances for tied endings, a field in a slab, charge in r²SCAN's bands or a semimetal's gap on the k-mesh. They aren't statistical, and leave out the method's own error."}, "search": ["the learned potential PET-MAD, with D3's dispersion, relaxed 32 placings of 2 pairs of endings, and has a work of separation of 0.50 J/m² for this one", "In₄Se₃ ends, before relaxing and in one cell of its face, in InSe, In at 1.7 Å, Se at 2.6 Å", "BaNb₄O₆ ends, before relaxing and in one cell of its face, in BaO, NbO₂ at 2.0 Å"], "other_endings": ["in the same DFT with BaNb₄O₆ ending in NbO₂, Nb₂O at 2.1 Å, which ranks 0.02 J/m² behind: electron barrier −0.25 eV, hole barrier 0.87 eV, dipole −1.06 eV and work of separation 0.52 J/m², with a bare work function of 2.93 eV for BaNb₄O₆ and Nb–Se nearest across (its joined cell's furthest atom, of In, moved 0.32 Å; less sure, for charge in r²SCAN's own bands and a negative barrier)", "another pair of endings ties with the first, in this ranking or in the potential's alone, so its values could have come first"], "bonding": "shortest distance across 2.39 Å (O–In, the film's atom first); contacts within 1.17 times their covalent radii and 0.7 Å of both atoms' shortest: O–In 2.0 per nm² at 2.39 Å, Ba–Se 4.0 per nm² at 3.45–3.46 Å", "structure": {"cell_A": [[4.085, 0.0, 0.0], [0.0, 12.372, 0.0], [0.0, 0.0, 56.0]], "symbols": "In Se In Se In In Se Se In In Se In Se In In Se In Se In In Se Se In In Se In Se In In Se In Se In In Se Se In In Se In Se In O O Nb Nb Nb O Nb O O Ba O O O Nb Nb Nb O Nb O O Ba O O O Nb Nb Nb O Nb O O Ba O O O Nb Nb Nb O Nb O O Ba O O O Nb Nb Nb O Nb O O Ba O O O Nb Nb Nb O Nb O O Ba O", "substrate_atoms": 42, "positions_from_the_learned_potential_A": [[4.08, 11.02, 7.08], [4.08, 8.15, 6.71], [2.04, 7.89, 8.34], [2.04, 10.44, 9.38], [2.05, 6.51, 10.75], [4.08, 10.43, 11.21], [2.05, 1.74, 11.24], [0.01, 7.88, 12.0], [2.04, 4.15, 12.29], [0.01, 0.52, 12.53], [0.0, 4.32, 14.04], [2.04, 7.49, 14.4], [2.04, 10.44, 14.4], [0.0, 1.78, 15.0], [0.0, 10.59, 16.08], [2.04, 1.93, 16.67], [2.04, 4.88, 16.68], [0.0, 8.05, 17.04], [0.0, 12.06, 18.43], [2.04, 8.18, 18.79], [0.0, 4.46, 19.07], [2.04, 10.65, 19.73], [0.0, 1.99, 20.0], [2.04, 5.87, 20.37], [2.04, 1.87, 21.76], [0.0, 11.07, 22.12], [0.0, 8.11, 22.13], [2.04, 4.41, 22.72], [2.04, 7.97, 23.8], [0.0, 4.26, 24.4], [0.0, 1.3, 24.4], [2.04, 10.51, 24.76], [2.04, 6.69, 26.26], [4.08, 10.3, 26.49], [2.05, 1.77, 26.82], [4.08, 7.93, 27.57], [2.04, 4.32, 27.75], [0.01, 0.32, 27.92], [4.08, 4.35, 29.56], [0.01, 1.79, 30.28], [2.05, 1.83, 32.03], [2.06, 4.65, 32.29], [0.02, 4.28, 49.29], [2.06, 6.34, 49.28], [2.07, 4.28, 49.17], [0.03, 4.28, 47.21], [2.07, 6.33, 47.21], [0.03, 6.34, 47.09], [2.07, 4.28, 45.1], [0.02, 4.28, 45.05], [2.07, 6.34, 45.05], [0.02, 6.34, 43.03], [2.07, 4.28, 43.03], [0.02, 4.28, 41.01], [2.07, 6.34, 41.0], [2.07, 4.28, 40.93], [0.02, 4.28, 38.87], [2.07, 6.33, 38.88], [0.02, 6.34, 38.85], [2.06, 4.27, 36.77], [0.02, 4.28, 36.72], [2.06, 6.34, 36.73], [0.02, 6.41, 34.77], [2.06, 4.27, 34.69], [0.02, 0.15, 49.29], [2.06, 2.22, 49.28], [2.07, 0.16, 49.17], [0.03, 0.15, 47.21], [2.07, 2.21, 47.21], [0.03, 2.21, 47.09], [2.07, 0.16, 45.1], [0.02, 0.15, 45.05], [2.07, 2.22, 45.05], [0.02, 2.22, 43.03], [2.07, 0.16, 43.03], [0.02, 0.16, 41.01], [2.07, 2.22, 41.0], [2.07, 0.16, 40.93], [0.02, 0.15, 38.89], [2.07, 2.23, 38.88], [0.02, 2.21, 38.86], [2.06, 0.15, 36.82], [0.02, 0.15, 36.75], [2.06, 2.21, 36.73], [0.02, 2.16, 34.69], [2.07, 0.01, 34.82], [0.02, 8.4, 49.29], [2.06, 10.47, 49.28], [2.07, 8.41, 49.17], [0.03, 8.4, 47.21], [2.07, 10.46, 47.21], [0.03, 10.46, 47.09], [2.07, 8.4, 45.1], [0.02, 8.4, 45.05], [2.07, 10.47, 45.05], [0.02, 10.47, 43.03], [2.07, 8.4, 43.03], [0.02, 8.4, 41.01], [2.07, 10.47, 41.0], [2.07, 8.4, 40.93], [0.02, 8.4, 38.89], [2.07, 10.47, 38.89], [0.02, 10.46, 38.87], [2.07, 8.41, 36.81], [0.02, 8.41, 36.74], [2.06, 10.45, 36.77], [0.03, 10.5, 34.78], [2.06, 8.43, 34.77]], "relaxed_positions_A": [[4.08, 11.02, 7.08], [4.08, 8.15, 6.71], [2.04, 7.89, 8.34], [2.04, 10.44, 9.38], [2.05, 6.51, 10.75], [4.08, 10.43, 11.21], [2.05, 1.74, 11.24], [0.01, 7.88, 12.0], [2.04, 4.15, 12.29], [0.01, 0.52, 12.53], [0.0, 4.32, 14.04], [2.04, 7.49, 14.4], [2.04, 10.44, 14.4], [0.0, 1.78, 15.0], [0.0, 10.59, 16.08], [2.04, 1.93, 16.67], [2.04, 4.88, 16.68], [0.0, 8.05, 17.04], [0.0, 12.06, 18.43], [2.04, 8.18, 18.79], [0.0, 4.46, 19.07], [2.04, 10.65, 19.73], [0.0, 1.99, 20.0], [2.04, 5.87, 20.37], [2.04, 1.87, 21.76], [0.0, 11.07, 22.12], [0.0, 8.11, 22.13], [2.04, 4.41, 22.72], [2.04, 7.97, 23.8], [0.0, 4.26, 24.4], [0.0, 1.3, 24.4], [2.04, 10.51, 24.76], [2.04, 6.72, 26.28], [4.09, 10.33, 26.49], [2.05, 1.81, 26.78], [4.09, 7.99, 27.6], [2.05, 4.34, 27.72], [0.0, 0.37, 27.92], [4.09, 4.4, 29.5], [0.01, 1.86, 30.25], [2.05, 1.84, 31.99], [2.06, 4.63, 32.41], [0.02, 4.26, 49.33], [2.06, 6.32, 49.33], [2.07, 4.26, 49.21], [0.02, 4.26, 47.26], [2.06, 6.31, 47.26], [0.02, 6.32, 47.13], [2.06, 4.26, 45.15], [0.02, 4.25, 45.09], [2.06, 6.32, 45.09], [0.02, 6.32, 43.08], [2.06, 4.26, 43.07], [0.02, 4.26, 41.05], [2.06, 6.32, 41.05], [2.06, 4.26, 40.97], [0.02, 4.26, 38.91], [2.06, 6.32, 38.92], [0.02, 6.32, 38.92], [2.06, 4.25, 36.84], [0.02, 4.26, 36.78], [2.06, 6.32, 36.78], [0.02, 6.41, 34.83], [2.06, 4.22, 34.77], [0.02, 0.13, 49.33], [2.06, 2.2, 49.33], [2.07, 0.14, 49.21], [0.02, 0.13, 47.26], [2.06, 2.19, 47.26], [0.02, 2.19, 47.13], [2.06, 0.13, 45.15], [0.02, 0.13, 45.09], [2.06, 2.2, 45.09], [0.02, 2.2, 43.08], [2.06, 0.13, 43.07], [0.02, 0.13, 41.05], [2.06, 2.2, 41.05], [2.06, 0.13, 40.97], [0.02, 0.13, 38.94], [2.06, 2.2, 38.92], [0.02, 2.2, 38.92], [2.06, 0.12, 36.86], [0.02, 0.13, 36.8], [2.06, 2.19, 36.78], [0.02, 2.14, 34.75], [2.06, 0.02, 34.87], [0.02, 8.38, 49.33], [2.06, 10.44, 49.33], [2.07, 8.39, 49.21], [0.02, 8.38, 47.26], [2.06, 10.43, 47.26], [0.02, 10.44, 47.13], [2.06, 8.38, 45.15], [0.02, 8.38, 45.09], [2.06, 10.44, 45.09], [0.02, 10.44, 43.08], [2.06, 8.38, 43.07], [0.02, 8.38, 41.05], [2.06, 10.44, 41.05], [2.06, 8.38, 40.97], [0.02, 8.38, 38.93], [2.06, 10.44, 38.94], [0.02, 10.44, 38.93], [2.06, 8.39, 36.86], [0.02, 8.4, 36.8], [2.06, 10.44, 36.82], [0.02, 10.47, 34.82], [2.06, 8.41, 34.83]], "largest_force_eV_per_A": 0.013}, "notes_on_the_results": {"warnings": ["The Fermi level has reached r²SCAN's own conduction band, whose carriers hold it back, so the barriers are less sure. The edges are read just behind the relaxed atoms."]}, "run_times": ["structure search with the learned potential PET-MAD and D3 (108 atoms): 191 s on 16 vCPUs (AMD EPYC).", "r²SCAN+rVV10 potentials and edges of a bulk crystal in our DFT code (28 atoms): 11 s on 16 vCPUs (AMD EPYC).", "HSE06 band edges of a bulk crystal in our DFT code (28 atoms): 13 s on 60 vCPUs (AMD EPYC).", "r²SCAN+rVV10 relaxation of a slab in our DFT code, 5 runs (42 to 108 atoms): 50 to 567 s each on 16 vCPUs (AMD EPYC, Intel Xeon).", "r²SCAN+rVV10 single point of a slab in our DFT code, 2 runs (108 atoms): 274 to 400 s each on 60 vCPUs (Intel Xeon).", "r²SCAN+rVV10 single point of a slab in our DFT code, 3 runs (42 to 66 atoms): 71 to 96 s each on 16 vCPUs (AMD EPYC, Intel Xeon)."]}